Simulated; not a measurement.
{"property": "nucleation of a metal on a surface: a small cluster, flat against heaped", "metal": "Zn", "atoms": 6, "substrate": "Cu(100)", "series": ["Zn clusters on Cu(100), by the number of atoms", "Clusters of 6 atoms on Cu(100), by the metal", "Clusters of 6 Zn atoms, by the substrate"], "slab": "The slab was cut from the bulk crystal, and its lowest 32 atoms are held. Its cell has 80 atoms.", "method": "Plane-wave PAW DFT, with a dipole correction, a 3×3 k-mesh and 0.15 eV of Gaussian smearing, from which the energies are extrapolated to none. r²SCAN+rVV10 (cutoff 450 eV) chose the structures. RPBE (420 eV) and PBEsol (420 eV) relaxed those again wherever they give a value, with no wider search. Each of these has its own lattice constant. In the DFT code each final energy had a search for lower electronic states with collinear spins, which doesn't try every magnetic order. There is no spin–orbit, zero-point or thermal term, and no vibrations were calculated. The free atom is in each method's lowest state, which needn't be the real atom's.", "search": "The learned potentials PET-MAD-S v1.6.0 and PET-OMat-S v1.0.0 (with D3) relaxed 200 random, grown and altered starts, and any that split or came within 4.3 Å of its periodic image was dropped. r²SCAN+rVV10 at 450 eV on a 2×2 k-mesh shifted off Γ began to relax 17 of their low structures, and went on with 6, of which 3 had the full settings. A potential also chose some of the relaxations' steps, but every structure here ends on DFT's own forces (at most 0.06 eV/Å, or 0.08 in the other relaxed methods).", "definitions": "A cluster is heaped if an atom sits on top of others, or stands over 1.2 Å above one and clearly further from the slab, so an upright one counts. Any other is called flat, and can be tilted, puckered or even three-dimensional. Either may be a saddle. One under which a bond of the slab has parted counts apart, as reacted. Reactions, alloying and defects weren't searched for. But for their difference, the energies are of the lower of flat and heaped, and a positive binding is a gain.", "known_errors": "This method missed our own marks against measurements. In r²SCAN+rVV10, dimers' binding on metals had a median error of 47% (0.09 eV; always guessing the measured median gives 34%), too strong in 6 of 14, with the right sign in 10 of 11 changes over 0.1 eV. Lone atoms' binding, nearly all on metals, had a median error of 26% (0.53 eV; always guessing the measured median gives 15%), too strong in 21 of 26, with the right sign in 48 of 62 changes over 0.1 eV. Whether the flat cluster of six is the lower gave the observed wetting in 50 of 59 pairs, and wrongly said 'wets' in 9 and 'does not wet' in 0, while guessing that metals alone are wetted gets 50. No nitride, silica or passivated face was among these. A search of twice the effort from another seed, on 25 random pairs of this sort, ended over 0.1 eV lower for 8 of 129 structures and as much higher for 1 (by at most 1.2 eV, or 11% of that one's binding against free atoms). It found 6 forms that the first hadn't, and missed 3. With a denser mesh (and a metal one layer thicker) or a wider sheet, the binding per atom of 12 clusters of four against free atoms moved by at most 0.09 eV (2%). Heaped less flat moved by at most 0.11 eV (10% of its mean size), but for one case whose new search missed the lowest heap, by 2.0 eV.", "doubts": ["Some of these results are doubtful; see the notes after them."], "energies_eV": {"heaped less flat, for the whole cluster (positive if flat is lower)": {"r²SCAN+rVV10": 0.66, "RPBE": 0.41, "PBEsol": 0.63}, "binding per atom, against lone adatoms": {"r²SCAN+rVV10": 0.15, "RPBE": 0.07, "PBEsol": 0.14}, "binding of the last atom, against a lone adatom": {"r²SCAN+rVV10": 0.22, "RPBE": 0.06, "PBEsol": 0.22}, "energy per atom over the bulk metal": {"r²SCAN+rVV10": -0.19, "RPBE": -0.17, "PBEsol": -0.19}, "binding per atom, against free atoms": {"r²SCAN+rVV10": 1.87, "RPBE": 0.91, "PBEsol": 1.77}, "binding against two clusters, of 4 and 2 atoms": {"r²SCAN+rVV10": 0.26, "RPBE": 0.1, "PBEsol": 0.25}, "binding against two clusters, of 3 and 3 atoms": {"r²SCAN+rVV10": 0.22, "RPBE": 0.07, "PBEsol": 0.22}}, "agreement_on_the_sign": {"heaped less flat, for the whole cluster (positive if flat is lower)": "all 3 methods agree", "binding per atom, against lone adatoms": "all 3 methods agree"}, "structures_in_r²SCAN+rVV10": {"surface_cell_ang": [[10.07, 0.0], [0.0, 10.07]], "flat": {"shape": "planar", "raised_atoms": 0, "distances_between_neighbours_ang": [2.56, 2.56, 2.56, 2.56, 2.63, 2.63, 2.75], "each_atom's_nearest_in_the_slab_ang": ["Cu 2.43, Cu 2.46, Cu 2.47, Cu 2.55", "Cu 2.43, Cu 2.46, Cu 2.47, Cu 2.55", "Cu 2.47, Cu 2.47, Cu 2.59, Cu 2.59", "Cu 2.47, Cu 2.47, Cu 2.59, Cu 2.59", "Cu 2.43, Cu 2.46, Cu 2.47, Cu 2.55", "Cu 2.43, Cu 2.46, Cu 2.47, Cu 2.55"], "heights_over_the_clean_slab's_highest_atom_but_H_ang": [1.73, 1.73, 1.8, 1.8, 1.73, 1.73], "largest_move_of_a_slab_atom_but_H_ang": 0.1, "bader_charge_e": 0.6, "atoms'_Hirshfeld_moments_muB": [0.0, 0.0, 0.0, 0.0, 0.0, 0.0], "moment_of_the_cell_muB": 0.0, "work_function_eV": 4.32, "binding_within_the_cluster_lifted_off_and_frozen_eV": 0.67, "binding_of_that_frozen_cluster_to_the_slab_eV": 10.57, "distance_to_its_periodic_image_ang": 5.0, "atoms_from_its_middle_ang": ["Zn -2.56 1.32 -0.02", "Zn -2.56 -1.32 -0.02", "Zn 0.00 -1.37 0.04", "Zn 0.00 1.37 0.04", "Zn 2.56 1.32 -0.02", "Zn 2.56 -1.32 -0.02"], "nearest_slab_atoms_ang": ["Cu -3.80 2.54 -1.71", "Cu 3.80 -2.54 -1.71", "Cu -3.80 -2.54 -1.71", "Cu 3.80 2.54 -1.71", "Cu -1.27 -2.59 -1.69", "Cu 1.27 -2.59 -1.69", "Cu 1.27 2.59 -1.69", "Cu -1.27 2.59 -1.69", "Cu -3.83 0.00 -1.68", "Cu 3.83 0.00 -1.68", "Cu -1.25 0.00 -1.76", "Cu 1.25 0.00 -1.76"]}, "heaped": {"shape": "three-dimensional", "raised_atoms": 1, "distances_between_neighbours_ang": [2.5, 2.51, 2.51, 2.51, 2.54, 2.65, 2.69, 2.73, 2.81], "each_atom's_nearest_in_the_slab_ang": ["Cu 2.46, Cu 2.48, Cu 2.61, Cu 2.67", "Cu 2.43, Cu 2.44, Cu 2.46, Cu 2.47", "Cu 2.43, Cu 2.47, Cu 2.50, Cu 2.65", "Cu 2.42, Cu 2.48, Cu 2.49, Cu 2.65", "Cu 3.45", "Cu 2.41, Cu 2.49, Cu 2.50, Cu 2.67"], "heights_over_the_clean_slab's_highest_atom_but_H_ang": [1.84, 1.7, 1.79, 1.79, 3.41, 1.78], "largest_move_of_a_slab_atom_but_H_ang": 0.09, "bader_charge_e": 0.57, "atoms'_Hirshfeld_moments_muB": [0.0, 0.0, 0.0, 0.0, 0.0, 0.0], "moment_of_the_cell_muB": 0.0, "work_function_eV": 4.29, "binding_within_the_cluster_lifted_off_and_frozen_eV": 1.57, "binding_of_that_frozen_cluster_to_the_slab_eV": 9.0, "distance_to_its_periodic_image_ang": 4.9, "atoms_from_its_middle_ang": ["Zn -1.20 -0.68 -0.21", "Zn -1.08 -3.21 -0.35", "Zn 1.61 -0.70 -0.26", "Zn -1.15 1.97 -0.26", "Zn 0.24 0.64 1.36", "Zn 1.58 1.98 -0.27"], "nearest_slab_atoms_ang": ["Cu 2.75 3.16 -2.02", "Cu -2.33 3.14 -2.02", "Cu -2.32 -4.46 -2.02", "Cu 2.76 -1.92 -2.02", "Cu 0.23 -4.45 -2.00", "Cu -2.38 -1.91 -1.99", "Cu 0.26 -1.92 -1.97", "Cu 2.78 0.62 -1.99", "Cu -2.35 0.62 -1.98", "Cu 0.21 3.16 -1.97", "Cu 0.20 0.60 -2.09"]}}, "lone_adatom": {"binding_against_the_free_atom_eV": {"r²SCAN+rVV10": 1.72, "RPBE": 0.84, "PBEsol": 1.63}, "in_r²SCAN+rVV10": {"each_atom's_nearest_in_the_slab_ang": ["Cu 2.45, Cu 2.45, Cu 2.45, Cu 2.45"], "heights_over_the_clean_slab's_highest_atom_but_H_ang": [1.69], "largest_move_of_a_slab_atom_but_H_ang": 0.05, "bader_charge_e": 0.13, "atoms'_Hirshfeld_moments_muB": [0.0], "moment_of_the_cell_muB": 0.0, "work_function_eV": 4.48}}, "free_atom's_unpaired_electrons": {"r²SCAN+rVV10": 0.0, "RPBE": 0.0, "PBEsol": 0.0}, "bulk_metal_cohesive_energy_eV": {"r²SCAN+rVV10": 1.69, "RPBE": 0.74, "PBEsol": 1.58}, "clean_slab_in_r²SCAN+rVV10": {"work_function_eV": 4.6}, "other_runs": "Those of the lone adatom, the clean slab and the other references are in this pair's record of two atoms, and each smaller cluster's in its own.", "notes_on_the_results": {"doubts": ["With 4, 5 and 6 Zn a learned potential gave a lower structure that came too near its periodic image, such as an endless chain, so a larger cell may hold a lower and longer shape."]}, "run_times": ["search for a cluster's structures on the learned potential PET-MAD-S v1.6.0 (86 atoms): 700 s on 8 vCPUs (AMD EPYC).", "search for a cluster's structures on the learned potential PET-OMat-S v1.0.0 (86 atoms): 186 s on 8 vCPUs (Intel Xeon).", "r²SCAN+rVV10 points of a first look at a cluster (first steps chosen on PET-MAD-S v1.6.0, corrected to them), in the DFT code, 7 runs (86 atoms): 18 to 20 s each on one H100.", "r²SCAN+rVV10 points of a first look at a cluster (first steps chosen on PET-OMat-S v1.0.0, corrected to them), in the DFT code, 10 runs (86 atoms): 15 to 18 s each on one H100.", "r²SCAN+rVV10 points that relax a cluster, with the search for lower states (first steps chosen on PET-OMat-S v1.0.0, corrected to them), in the DFT code, 2 runs (86 atoms): 37 to 45 s each on one H100.", "r²SCAN+rVV10 points that relax a cluster, with the search for lower states (first steps chosen on PET-MAD-S v1.6.0, corrected to them), in the DFT code (86 atoms): 38 s on one H100.", "RPBE points that relax a cluster, with the search for lower states (first steps chosen on PET-OMat-S v1.0.0, corrected to them), in the DFT code (86 atoms): 27 s on one H100.", "PBEsol points that relax a cluster, with the search for lower states (first steps chosen on PET-OMat-S v1.0.0, corrected to them), in the DFT code (86 atoms): 23 s on one H100.", "r²SCAN+rVV10 single points of a cluster lifted off its slab, with the search for lower states, in the DFT code, 2 runs (6 atoms): 10 to 13 s each on one H100.", "RPBE points that relax a cluster, with the search for lower states (first steps chosen on PET-MAD-S v1.6.0, corrected to them), in the DFT code (86 atoms): 28 s on one H100.", "PBEsol points that relax a cluster, with the search for lower states (first steps chosen on PET-MAD-S v1.6.0, corrected to them), in the DFT code (86 atoms): 26 s on one H100."]}